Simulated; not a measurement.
{"subject": "a clean grain boundary", "material": "C (diamond)", "boundary": "Σ19 (331)[1-10] symmetric tilt boundary", "method": "Plane-wave PAW DFT in our DFT code, at 0 K, without vibrations or spin–orbit coupling. The cell is a periodic bicrystal of 48 atoms, with two equivalent boundaries about 10 Å apart. r²SCAN relaxed its atoms (to 0.01 eV/Å, from a shaken start in place of the program's test for saddles) and its third vector, with the other two held at r²SCAN's bulk lattice. The boundary's energy is the bicrystal's excess over the perfect crystal, on the same k-points in the plane. The work of separation is the energy to part one boundary into two faces in the same repeat, so it has no plastic work and no larger reconstruction. The faces are as the cut leaves them, and may keep part of the boundary. r²SCAN relaxed the faces on a coarser mesh, and their energy is on the bicrystal's. The values in HSE06 and PBEsol are single points on r²SCAN's structures, scaled evenly to each method's own bulk volume. The bicrystal's mesh has 28 k-points (20 in HSE06), a Gaussian smearing of 0.01 eV is extrapolated to none, and the smooth cutoff's middle is 450 eV in r²SCAN, 390 eV in HSE06 and 450 eV in PBEsol. The search for lower electronic states was on for these energies.", "search": "Potentials only proposed the structures. 630 trials, many with annealing, varied the grains' slide and the boundary's number of atoms, in repeats of up to 2 coincidence cells. Most ran on Tersoff's and Kumagai's potentials for silicon, scaled to this lattice, and the learned potential PET-MAD ranked the best. The first two searches, which were independent, ended on the same energy. No other form came close on the potential, and r²SCAN relaxed this one. The cut is the weakest that the potential found among 52 flat and wavy ones.", "lab_check": "Our energies of semiconductors' boundaries have no lab check, as we found no usable measurement in Si or Ge.", "our_tests": "These are of samples from all our crystals. Of 62 boundaries searched again, about three times as long and from other seeds, 4 fell by 3 to 5% in energy and no other by over 1%. In 30, grains 1.7 times as thick changed the energy by 1.3% on average (at most 6.5%), and the excess volume by 0.03 Å (10% of its mean). Relaxing 13 again, with no symmetry and the program's own tolerances and test for saddles, left 12 within 0.5%, while one grain of the other transformed. On six, VASP's r²SCAN was within 3% of our DFT code's in the work of separation, and in the energy within 4%, or 0.003 J/m² for a twin of 0.02.", "doubts": ["Its work of separation is an upper bound, as a larger repeat or a further search may find a weaker cut."], "geometry": {"relation": "The upper grain is the lower one turned by 180° about the boundary's normal.", "disorientation_deg": 26.5, "lower_grain's_directions": {"x": "[1-10]", "y": "[11-6]"}, "r²SCAN_lattice_constants_A": [3.56, 3.56, 3.56], "in_series": ["symmetric tilt about [1-10], at 153.5° (the tilt angle, which is 0° on (001))"]}, "boundary_energy_J_m2": {"r²SCAN": 1.837, "HSE06": 1.863, "PBEsol": 1.761}, "work_of_separation_J_m2": {"r²SCAN": 7.89, "HSE06": 8.98, "PBEsol": 8.72}, "agreement": "The methods agree on the sign of the boundary's energy, and span 6% of r²SCAN's value. The methods agree on the sign of the work of separation, and span 14% of r²SCAN's value.", "in_the_RPA": {"method": "The RPA on r²SCAN's orbitals, structure and lattice, with a screening cutoff of 400 eV, beside r²SCAN on the same coarse mesh. Its convergence wasn't tested.", "mesh": [5, 3, 1], "boundary_energy_J_m2": {"RPA": 1.845, "r²SCAN": 1.84}}, "r²SCAN_plain_faces": {"about": "r²SCAN relaxed the perfect crystal's slab, 14 Å thick or more and in its smallest repeat, at the flat cut on this plane that the potential found weakest. Where the grains' planes differ, it's the mean of their two slabs. The work to those faces is the work of that cleaving less the boundary's energy.", "work_of_cleaving_the_perfect_crystal_J_m2": 9.74, "work_of_separation_to_those_faces_J_m2": 7.91}, "r²SCAN_form": {"about": "A bond joins atoms within 1.93 Å. An atom is disturbed if its nearest shells, of twelve or more atoms, lie, as a root mean square, over a tenth of the shortest bond from their places in either grain. A hole's radius is the distance from its middle to the nearest nucleus. Counts are for one boundary.", "excess_volume_A3_per_A2": 0.06, "repeat_in_coincidence_cells": 1, "repeat's_area_A2": 13.8, "the_boundary's_plane_is": "a mirror", "disturbed_atoms_per_nm2": 72.4, "net_bonds_missing_per_nm2": 0.0, "bonds_cut_in_separation_per_nm2": 21.7, "shortest_distances_A": {"bicrystal": {"C–C": 1.47}, "bulk": {"C–C": 1.54}}, "roomiest_hole's_radius_A": {"bicrystal": 1.78, "bulk": 1.54}}, "r²SCAN_sites": {"about": "The 6 most disturbed of the boundary's unlike sites, and then the bulk's.", "columns": ["element", "height_over_the_boundary_A", "in_each_repeat", "bonds", "shortest_bond_A", "mean_bond_A", "voronoi_volume_A3", "bader_charge_e"], "rows": [["C", 0.0, 1, 4, 1.5, 1.51, 5.3, 0.0], ["C", 0.0, 1, 4, 1.53, 1.57, 6.3, -0.03], ["C", 0.79, 2, 4, 1.51, 1.54, 5.9, -0.02], ["C", 1.09, 2, 4, 1.47, 1.51, 5.3, 0.01], ["C", 1.46, 2, 4, 1.54, 1.57, 6.0, 0.0], ["C", 1.69, 2, 4, 1.51, 1.55, 5.7, 0.02], ["C", "bulk", null, 4, 1.54, 1.54, 5.6, 0.0]]}, "band_edges_eV": {"about": "The bicrystal's levels are of its sampled k-points alone, which can miss their extremes by tenths of an eV, and a level within about 0.05 eV of an edge can't be told from it. The grains' edges are the perfect crystal's, aligned by the potentials at the atoms in their middles, and where the grains differ, the edge nearer to midgap is taken, and their offset alone narrows the cell's gap. A level beyond its edge, or a gap wider than the crystal's, comes from that sampling or the thin grains, and means only that no level was found in the gap there.", "r²SCAN": {"gap": 4.03, "the_perfect_crystal's_gap": 4.36, "highest_filled_level_over_the_valence_edge": -0.14, "lowest_empty_level_over_the_conduction_edge": -0.47}, "HSE06": {"gap": 5.01, "the_perfect_crystal's_gap": 5.36, "highest_filled_level_over_the_valence_edge": -0.14, "lowest_empty_level_over_the_conduction_edge": -0.48}, "PBEsol": {"gap": 3.73, "the_perfect_crystal's_gap": 4.04, "highest_filled_level_over_the_valence_edge": -0.13, "lowest_empty_level_over_the_conduction_edge": -0.44}}, "r²SCAN_structure": {"about": "The relaxed bicrystal, in Cartesian Å. One boundary lies at z = 9.86, and the other at about 0.", "cell": [[2.517, 0.0, 0.0], [-1.259, 5.486, 0.0], [0.0, 0.0, 19.717]], "atoms": ["C 1.26 2.15 0.00", "C 0.00 1.29 0.00", "C 0.00 4.01 0.79", "C 1.26 3.18 1.09", "C 0.00 0.59 1.46", "C 0.00 5.22 1.69", "C 1.26 2.59 2.44", "C 0.00 1.72 2.58", "C 0.00 4.63 3.18", "C 1.26 3.76 3.41", "C 0.00 1.14 4.00", "C 1.26 0.29 4.21", "C 1.26 3.18 4.84", "C 0.00 2.30 5.02", "C 0.00 5.20 5.65", "C 1.26 4.34 5.86", "C 0.00 1.72 6.44", "C 1.26 0.85 6.68", "C 1.26 3.77 7.28", "C 0.00 2.90 7.42", "C 1.26 0.26 8.16", "C 1.26 4.90 8.39", "C 0.00 2.31 8.77", "C 1.26 1.48 9.07", "C 0.00 3.34 9.86", "C 1.26 4.20 9.86", "C 1.26 1.48 10.65", "C 0.00 2.31 10.95", "C 1.26 4.90 11.32", "C 1.26 0.26 11.55", "C 0.00 2.90 12.29", "C 1.26 3.77 12.43", "C 1.26 0.85 13.04", "C 0.00 1.72 13.27", "C 1.26 4.34 13.86", "C 0.00 5.20 14.07", "C 0.00 2.30 14.70", "C 1.26 3.18 14.88", "C 1.26 0.29 15.51", "C 0.00 1.14 15.72", "C 1.26 3.76 16.30", "C 0.00 4.63 16.54", "C 0.00 1.72 17.14", "C 1.26 2.59 17.28", "C 0.00 5.22 18.02", "C 0.00 0.59 18.25", "C 1.26 3.18 18.63", "C 0.00 4.01 18.93"]}, "notes_on_the_results": {"doubts": ["In r²SCAN, HSE06 and PBEsol the cleaved cell is spin-polarised."]}, "run_times": ["search for the boundary's low forms, on Tersoff's potential for silicon (in LAMMPS) and the learned potential PET-MAD: 365 s on 16 vCPUs (AMD EPYC).", "search for the boundary's low forms, on Kumagai's potential for silicon (in LAMMPS) and the learned potential PET-MAD: 339 s on 16 vCPUs (AMD EPYC).", "r²SCAN relaxation of the bulk, in our DFT code (2 atoms): 4 s on 16 vCPUs (AMD EPYC).", "r²SCAN relaxation of one form of the boundary, with single points of it and of the perfect crystal, in our DFT code (48 atoms): 26 s on 8 vCPUs (AMD EPYC).", "r²SCAN single points of the bicrystal and the perfect crystal, in our DFT code (48 atoms): 30 s on 16 vCPUs (Intel Xeon 6975P-C).", "search for the weakest cut, on the learned potential PET-MAD (48 atoms): 38 s on 16 vCPUs (AMD EPYC).", "r²SCAN relaxation and single point of the cleaved cell, in our DFT code (48 atoms): 103 s on 16 vCPUs (AMD EPYC 9R45).", "HSE06 relaxation of the bulk, in our DFT code (2 atoms): 16 s on 16 vCPUs (AMD EPYC).", "HSE06 single points of the bicrystal and the perfect crystal, in our DFT code (48 atoms): 17 s on one H100.", "HSE06 single point of the cleaved cell, in our DFT code (48 atoms): 22 s on one H100.", "PBEsol relaxation of the bulk, in our DFT code (2 atoms): 5 s on 16 vCPUs (AMD EPYC).", "PBEsol single points of the bicrystal and the perfect crystal, in our DFT code (48 atoms): 60 s on 8 vCPUs (Intel Xeon).", "PBEsol single point of the cleaved cell, in our DFT code (48 atoms): 108 s on 16 vCPUs (Intel Xeon).", "search for the perfect crystal's weakest flat cut, on the learned potential PET-MAD (36 atoms): 28 s on 8 vCPUs (Intel Xeon).", "r²SCAN relaxation and single point of the cleaved cell, in our DFT code (36 atoms): 385 s on 8 vCPUs (Intel Xeon).", "r²SCAN and RPA single points of the bicrystal and the perfect crystal, in our DFT code (48 atoms): 25 s on one H100."]}